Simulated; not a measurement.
{"series": "Ordered monolayers: R–PO(OH)₂ → RPO₃* + H₂; bare NiAl(110); 3.46 molecules per nm²", "what_changes": "the tail", "about": "These values are gathered from the members' own records, and the series may have further members that aren't given here. A pair of members is compared in the methods that have both. The methods disagree on it if two put it in opposite orders, each by more than any stated margin, and it's otherwise too close to tell if one is within that margin. Signs are counted likewise. A percentage is null where the mean size is within the margin. Agreement between methods doesn't show that they're right.", "quantities": [{"quantity": "the energy of the equation, per molecule, in eV", "methods_and_checks": ["Plane-wave PAW DFT in VASP 6.6.1, at 0 K with no vibrations. rev-vdW-DF2 relaxed the structures, and r²SCAN+rVV10, optB88-vdW and BEEF-vdW are single points on those. These calculations missed our marks against measured monolayers, as their changes of work function are off by 69 to 87%, mostly too negative, and their energies are unchecked. A second, harder search of 55 random layers found a packing over 0.1 eV lower for 3 of them, by up to 0.3 eV (16%). It moved their changes of work function, which depend strongly on the packing, by about 0.14 eV (12%) on average, and by up to 1.6 eV."], "members": [{"member": "R = butyl", "note": "The molecules have pulled 1 Al a cell out of the face, so they may go on to etch it.", "rev-vdW-DF2": -3.15, "r²SCAN+rVV10": -3.2, "optB88-vdW": -3.56, "BEEF-vdW": -2.8}, {"member": "R = phenyl", "note": "The molecules have pulled 1 Al a cell out of the face, so they may go on to etch it.", "rev-vdW-DF2": -3.1, "r²SCAN+rVV10": -3.23, "optB88-vdW": -3.49, "BEEF-vdW": -2.71}, {"member": "R = octyl", "note": "The molecules have pulled 1 Al a cell out of the face, so they may go on to etch it.", "rev-vdW-DF2": -3.42, "r²SCAN+rVV10": -3.46, "optB88-vdW": -3.94, "BEEF-vdW": -3.06}, {"member": "R = 1H,1H,2H,2H-perfluorodecyl", "note": "The molecules have pulled 1 Al a cell out of the face, so they may go on to etch it.", "rev-vdW-DF2": -3.47, "r²SCAN+rVV10": -3.73, "optB88-vdW": -4.27, "BEEF-vdW": -3.31}, {"member": "R = dodecyl", "note": "The molecules have pulled 1 Al a cell out of the face, so they may go on to etch it.", "rev-vdW-DF2": -3.76, "r²SCAN+rVV10": -3.9, "optB88-vdW": -4.47, "BEEF-vdW": -3.2}, {"member": "R = octadecyl", "note": "The molecules have pulled 1 Al a cell out of the face, so they may go on to etch it.", "rev-vdW-DF2": -4.25, "r²SCAN+rVV10": -4.33, "optB88-vdW": -5.14, "BEEF-vdW": -3.6}], "agreement": {"margin": 0.1, "all methods": {"on_each_member's_sign": {"agree": 6, "disagree": 0}, "on_each_pair's_order": {"agree": 12, "disagree": 1, "too_close_to_tell": 2}}, "r²SCAN+rVV10 against rev-vdW-DF2": {"on_each_member's_sign": {"agree": 6, "disagree": 0}, "on_each_pair's_order": {"agree": 13, "disagree": 0, "too_close_to_tell": 2}, "mean_difference": -0.117, "mean_absolute_difference_as_percent_of_the_mean_size": 3.3, "mean_absolute_difference_in_changes_between_members_as_percent_of_their_mean_size": 18.6}, "optB88-vdW against rev-vdW-DF2": {"on_each_member's_sign": {"agree": 6, "disagree": 0}, "on_each_pair's_order": {"agree": 13, "disagree": 0, "too_close_to_tell": 2}, "mean_difference": -0.62, "mean_absolute_difference_as_percent_of_the_mean_size": 17.6, "mean_absolute_difference_in_changes_between_members_as_percent_of_their_mean_size": 50.6}, "BEEF-vdW against rev-vdW-DF2": {"on_each_member's_sign": {"agree": 6, "disagree": 0}, "on_each_pair's_order": {"agree": 12, "disagree": 1, "too_close_to_tell": 2}, "mean_difference": 0.412, "mean_absolute_difference_as_percent_of_the_mean_size": 11.7, "mean_absolute_difference_in_changes_between_members_as_percent_of_their_mean_size": 40.8}}}, {"quantity": "the change of work function, in eV", "methods_and_checks": ["Plane-wave PAW DFT in VASP 6.6.1, at 0 K with no vibrations. rev-vdW-DF2 relaxed the structures, and r²SCAN+rVV10, optB88-vdW and BEEF-vdW are single points on those. These calculations missed our marks against measured monolayers, as their changes of work function are off by 69 to 87%, mostly too negative, and their energies are unchecked. A second, harder search of 55 random layers found a packing over 0.1 eV lower for 3 of them, by up to 0.3 eV (16%). It moved their changes of work function, which depend strongly on the packing, by about 0.14 eV (12%) on average, and by up to 1.6 eV."], "members": [{"member": "R = butyl", "note": "The molecules have pulled 1 Al a cell out of the face, so they may go on to etch it.", "rev-vdW-DF2": -1.74, "r²SCAN+rVV10": -1.85, "optB88-vdW": -1.73, "BEEF-vdW": -1.65}, {"member": "R = phenyl", "note": "The molecules have pulled 1 Al a cell out of the face, so they may go on to etch it.", "rev-vdW-DF2": -1.85, "r²SCAN+rVV10": -1.96, "optB88-vdW": -1.82, "BEEF-vdW": -1.76}, {"member": "R = octyl", "note": "The molecules have pulled 1 Al a cell out of the face, so they may go on to etch it.", "rev-vdW-DF2": -1.77, "r²SCAN+rVV10": -1.89, "optB88-vdW": -1.72, "BEEF-vdW": -1.68}, {"member": "R = 1H,1H,2H,2H-perfluorodecyl", "note": "The molecules have pulled 1 Al a cell out of the face, so they may go on to etch it.", "rev-vdW-DF2": -0.51, "r²SCAN+rVV10": -0.62, "optB88-vdW": -0.49, "BEEF-vdW": -0.41}, {"member": "R = dodecyl", "note": "The molecules have pulled 1 Al a cell out of the face, so they may go on to etch it.", "rev-vdW-DF2": -1.31, "r²SCAN+rVV10": -1.4, "optB88-vdW": -1.28, "BEEF-vdW": -1.23}, {"member": "R = octadecyl", "note": "The molecules have pulled 1 Al a cell out of the face, so they may go on to etch it.", "rev-vdW-DF2": -1.7, "r²SCAN+rVV10": -1.81, "optB88-vdW": -1.69, "BEEF-vdW": -1.6}], "agreement": {"margin": 0.3, "all methods": {"on_each_member's_sign": {"agree": 6, "disagree": 0}, "on_each_pair's_order": {"agree": 9, "disagree": 0, "too_close_to_tell": 6}}, "r²SCAN+rVV10 against rev-vdW-DF2": {"on_each_member's_sign": {"agree": 6, "disagree": 0}, "on_each_pair's_order": {"agree": 9, "disagree": 0, "too_close_to_tell": 6}, "mean_difference": -0.108, "mean_absolute_difference_as_percent_of_the_mean_size": 7.3, "mean_absolute_difference_in_changes_between_members_as_percent_of_their_mean_size": 1.8}, "optB88-vdW against rev-vdW-DF2": {"on_each_member's_sign": {"agree": 6, "disagree": 0}, "on_each_pair's_order": {"agree": 9, "disagree": 0, "too_close_to_tell": 6}, "mean_difference": 0.025, "mean_absolute_difference_as_percent_of_the_mean_size": 1.7, "mean_absolute_difference_in_changes_between_members_as_percent_of_their_mean_size": 3.3}, "BEEF-vdW against rev-vdW-DF2": {"on_each_member's_sign": {"agree": 6, "disagree": 0}, "on_each_pair's_order": {"agree": 9, "disagree": 0, "too_close_to_tell": 6}, "mean_difference": 0.0917, "mean_absolute_difference_as_percent_of_the_mean_size": 6.2, "mean_absolute_difference_in_changes_between_members_as_percent_of_their_mean_size": 1.6}}}]}